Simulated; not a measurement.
{"material": "amorphous Si₄₃Al₃₀Y₂₇ oxynitride with 15% N", "family": "silicate, aluminate and oxynitride glasses", "design": {"Al": 30, "Mg": 0, "Sr": 0, "La": 0, "Y": 27, "Sc": 0, "Ta": 0, "Ti": 0, "nitrogen": 15}, "nominal_atomic_percent": {"Si": 16.57, "Al": 11.56, "Y": 10.4, "O": 52.25, "N": 9.22}, "method": "One small cell of this glass, which a learned potential quenched from the melt. r²SCAN in the DFT code relaxed the atoms without spin, in a cell whose volume the potential had set, and HSE06 was run on the result. A gap lies between a cell's highest filled and lowest empty levels at Γ, so tail and defect states count. The formation energy is from the elements' crystals and O₂ and N₂ molecules, with no correction. The quench is many orders of magnitude faster than any real melt's, and the glass has no hydrogen or pores, so a deposited film may be denser or lighter. This composition may crystallise, unmix or lose nitrogen when it is really melted.", "check_against_measurements": "None of these values has been checked against measurements.", "atoms_in_the_cell": {"Al": 9, "N": 7, "O": 41, "Si": 13, "Y": 8}, "shows_crystalline_order": false, "formation_energy_ev_per_atom": -2.917, "r2scan_gap_ev": 3.586, "hse06_gap_ev": 4.552, "relaxation": {"converged": true, "steps": 7, "energy_change_ev": -0.124, "largest_force_left_ev_per_angstrom": 0.052}, "structure_from_the_learned_potential": {"cubic_cell_side_angstrom": 10.018, "positions_angstrom": {"Al": [[7.295, 5.94, 1.442], [2.028, 6.179, 9.655], [8.229, 3.749, 9.398], [3.594, 8.024, 0.688], [0.791, 8.679, 0.185], [3.284, 3.634, 4.333], [5.21, 2.861, 9.452], [8.592, 8.446, 7.836], [4.099, 4.839, 1.567]], "N": [[8.592, 4.86, 0.828], [6.696, 1.014, 6.612], [5.452, 6.61, 8.259], [2.392, 8.2, 9.345], [7.683, 4.529, 7.746], [9.022, 9.298, 6.287], [0.21, 5.561, 2.984]], "O": [[8.845, 5.502, 5.418], [8.148, 0.621, 0.554], [3.131, 2.334, 3.018], [5.696, 8.245, 3.275], [5.88, 5.238, 5.924], [3.718, 7.602, 4.73], [5.729, 5.342, 1.865], [4.436, 9.375, 7.272], [4.936, 2.825, 4.539], [2.431, 5.544, 8.03], [0.489, 8.975, 1.937], [6.807, 3.01, 0.118], [3.563, 5.037, 3.3], [1.07, 0.658, 9.874], [1.346, 4.655, 0.583], [9.014, 1.323, 7.97], [4.193, 0.252, 4.189], [0.309, 1.679, 2.449], [9.496, 2.574, 9.988], [5.139, 8.655, 0.233], [0.819, 9.63, 4.258], [5.158, 3.846, 8.004], [1.769, 9.607, 6.746], [4.998, 1.178, 8.844], [7.858, 3.933, 3.651], [7.214, 7.381, 0.414], [6.833, 8.959, 8.33], [8.755, 2.029, 5.447], [1.121, 7.488, 5.603], [9.049, 6.807, 7.722], [3.404, 6.261, 0.804], [0.281, 4.407, 7.344], [5.831, 1.341, 2.422], [3.953, 3.372, 0.606], [0.517, 6.858, 0.506], [3.24, 8.553, 2.365], [2.225, 2.78, 8.248], [8.392, 0.153, 3.122], [2.464, 3.956, 5.816], [9.446, 9.134, 9.185], [7.689, 6.439, 3.161]], "Si": [[0.069, 5.45, 1.287], [8.407, 0.872, 6.493], [9.384, 0.91, 9.503], [9.02, 5.366, 7.037], [4.226, 8.755, 3.683], [8.756, 5.318, 3.803], [1.902, 4.096, 7.344], [0.591, 9.039, 5.792], [5.757, 0.21, 7.695], [9.997, 0.168, 2.943], [6.096, 7.734, 9.261], [4.595, 1.64, 3.42], [6.01, 5.169, 7.591]], "Y": [[5.531, 6.117, 3.999], [2.751, 0.618, 8.29], [3.129, 7.59, 7.034], [1.542, 7.334, 3.481], [6.906, 3.114, 5.669], [8.034, 2.408, 1.982], [6.912, 9.349, 1.788], [1.727, 2.554, 0.955]]}}, "structure_relaxed_by_dft": {"cubic_cell_side_angstrom": 10.018, "positions_angstrom": {"Al": [[7.312, 5.954, 1.427], [2.036, 6.179, 9.667], [8.241, 3.736, 9.363], [3.598, 8.019, 0.683], [0.795, 8.679, 0.178], [3.301, 3.635, 4.338], [5.215, 2.852, 9.428], [8.588, 8.441, 7.839], [4.127, 4.836, 1.552]], "N": [[8.594, 4.853, 0.809], [6.705, 1.026, 6.662], [5.468, 6.56, 8.352], [2.395, 8.193, 9.333], [7.677, 4.512, 7.717], [9.009, 9.306, 6.294], [0.205, 5.542, 2.98]], "O": [[8.819, 5.534, 5.413], [8.18, 0.613, 0.56], [3.129, 2.339, 3.017], [5.677, 8.251, 3.277], [5.848, 5.286, 5.938], [3.679, 7.611, 4.722], [5.749, 5.359, 1.847], [4.433, 9.363, 7.252], [4.93, 2.804, 4.565], [2.424, 5.556, 8.033], [0.467, 8.978, 1.934], [6.812, 3.003, 0.086], [3.614, 5.022, 3.294], [1.093, 0.654, 9.876], [1.356, 4.64, 0.58], [9.03, 1.341, 7.977], [4.159, 0.246, 4.2], [0.311, 1.672, 2.449], [9.517, 2.579, 10.0], [5.153, 8.638, 0.26], [0.806, 9.603, 4.254], [5.167, 3.815, 7.962], [1.772, 9.561, 6.718], [4.952, 1.16, 8.846], [7.824, 3.952, 3.652], [7.265, 7.415, 0.431], [6.825, 8.947, 8.342], [8.771, 2.043, 5.467], [1.072, 7.461, 5.591], [9.052, 6.802, 7.741], [3.391, 6.263, 0.826], [0.279, 4.425, 7.323], [5.812, 1.328, 2.435], [3.959, 3.369, 0.586], [0.546, 6.855, 0.526], [3.233, 8.559, 2.356], [2.203, 2.792, 8.229], [8.39, 0.164, 3.166], [2.482, 3.996, 5.816], [9.472, 9.139, 9.162], [7.716, 6.458, 3.138]], "Si": [[0.074, 5.436, 1.276], [8.41, 0.887, 6.509], [9.4, 0.91, 9.498], [9.008, 5.37, 7.026], [4.205, 8.753, 3.68], [8.743, 5.313, 3.807], [1.893, 4.117, 7.336], [0.561, 9.016, 5.784], [5.744, 0.196, 7.708], [9.984, 0.17, 2.949], [6.118, 7.726, 9.299], [4.585, 1.634, 3.443], [6.003, 5.16, 7.596]], "Y": [[5.566, 6.126, 3.988], [2.723, 0.64, 8.232], [3.098, 7.601, 7.03], [1.521, 7.342, 3.468], [6.915, 3.117, 5.704], [8.065, 2.444, 1.957], [6.942, 9.366, 1.813], [1.716, 2.544, 0.952]]}}, "run_times": ["a learned potential's quench at 7 K/ps in LAMMPS, 4 melts to a run, 4 runs (400 to 402 atoms): 3,438 to 3,608 s each on 4 vCPUs (AMD EPYC).", "a learned potential's quench of 6 small cells in LAMMPS (78 atoms): 259 s on 4 vCPUs (AMD EPYC).", "r²SCAN relaxation, 6 runs (78 to 80 atoms): 20 to 69 s each on 16 vCPUs (AMD EPYC, Intel Xeon).", "r²SCAN single point, 6 runs (78 to 80 atoms): 6 to 15 s each on 16 vCPUs (AMD EPYC, Intel Xeon).", "HSE06 single point, 6 runs (78 to 80 atoms): 12 to 22 s each on 16 vCPUs (AMD EPYC, Intel Xeon)."]}